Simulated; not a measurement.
{"formula": "Ba3Fe2PtO9", "space_group": "P6_3mc", "property": "magnetic ground state among collinear orders", "method": {"name": "r²SCAN", "program": "dft", "known_error": "On insulators without a U in our tests, it told rightly whether a magnet has a net moment or is an antiferromagnet in 124 of 135, missed measured ordered moments by 0.4 μB on average, and gave an order to 9 of 22 that really have none. Its competing phases and elements may have used any of our builds. Put on one zero, their energies agreed within 0.13 meV per atom in nine of ten, but about one magnetic run in fifty ended in another state."}, "notes": ["The moments are spins alone, and a site's is that within a sphere whose radius is about 0.4 of its atom's shortest bond.", "A label such as Fe1 counts that element's sites, in the structure's order.", "The values with spin–orbit coupling rest on a further run, with no atom moved and the spins started along c. All the others leave it out.", "With spin–orbit coupling a gap in r²SCAN is usually too narrow, so it needn't be nearer the real one than the gap without."], "caution": "Some of these results are doubtful; see the notes after them.", "structure": {"cell": {"a": 5.688, "c": 14.069}, "sites": [["Ba", "2a", 0, 0, 0], ["Ba", "2b", "1/3", "2/3", 0.1594], ["Ba", "2b", "1/3", "2/3", 0.8368], ["Fe", "2a", 0, 0, 0.253], ["Fe", "2b", "1/3", "2/3", 0.5973], ["Pt", "2b", "1/3", "2/3", 0.4068], ["O", "6c", 0.1656, 0.8344, 0.3237], ["O", "6c", 0.175, 0.825, 0.6628], ["O", "6c", 0.4818, 0.5182, 0.5026]], "relaxed_in": "r²SCAN", "starting_structure": "a guess, made by putting other elements into another crystal's structure, and relaxing or resizing it with learned potentials"}, "values": {"magnetic_order": "antiferromagnetic", "kind_of_order_is_decided_in_this_method": true, "net_moment_μB_per_formula_unit": 0.0, "site_moments_μB": {"Fe1": [3.63, -3.63], "Fe2": [2.41, -2.41], "Pt": [0.13, -0.13], "O1": [0.16, -0.16], "O2": [0.16, -0.16]}, "with_spin_orbit": {"sizes_of_spin_moments_μB": {"Fe": {"from": 2.41, "to": 3.63}, "O": {"from": 0.02, "to": 0.16}}}, "without_it_on_the_same_k_points": {"sizes_of_spin_moments_μB": {"Fe": {"from": 2.41, "to": 3.63}, "O": {"from": 0.02, "to": 0.16}}}, "list_of_orders": [{"order": "the ground state's order (spins opposed in none of the Fe1–Fe2 pairs at 3.95 Å, all at 5.85 Å and none at 6.92 Å)", "energy_meV_per_magnetic_atom": -1.3}, {"order": "parallel spins", "energy_meV_per_magnetic_atom": 0}, {"order": "spins opposed in 1/3 of the Fe1–Fe2 pairs at 3.95 Å, 1/3 at 5.85 Å and 2/3 at 6.92 Å", "energy_meV_per_magnetic_atom": 22}, {"order": "spins opposed in 1/3 of the Fe1–Fe2 pairs at 3.95 Å, 1/3 at 5.85 Å and all at 6.92 Å", "energy_meV_per_magnetic_atom": 22}, {"order": "spins opposed in all of the Fe1–Fe2 pairs at 3.95 Å, all at 5.85 Å and all at 6.92 Å", "energy_meV_per_magnetic_atom": 73}]}, "ground_state": {"method": "r²SCAN", "program": "dft", "energy_above_hull_meV_per_atom": 2}, "notes_on_the_results": {"notes": ["By their coarse meshes of k-points, the list's energies can be several meV off.", "Spins are parallel out to 5.69 Å, and opposed in all of the Fe1–Fe2 pairs at 5.85 Å and in none at 6.92 Å. The spins form (001) layers 2.2 to 4.8 Å apart, two up and two down. The pairs that O bridges at over 140° are Fe–O–Fe at 3.95 Å (174°), all parallel.", "This is the lowest state found from 17 collinear starts. The list's distances and energies, per Fe, are from rougher runs with fewer k-points, on the structure relaxed from parallel spins. With the full k-points, and relaxed only where that promised a gain, this state lies 1.3 meV per Fe below parallel spins. Relaxing this order promised next to no gain, so its structure is the one to which the parallel start relaxed. The list leaves out further states, from +23 up.", "The ground state's band edges weren't searched for again with spin–orbit coupling, so its gap with that may be too wide.", "Without a U, the gap in r²SCAN of a compound with moments on an open d shell can be several times too narrow."]}}